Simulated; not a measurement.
{"title": "A molecule breaks one of a surface atom's bonds (the etchant: H₂O; the proton's relay: H₂O; the surface: amorphous Si₃N₄ with 4.3 NH₂ and 4.3 NH per nm²; the site: 2; the bond: to *N (a back bond); the atom's end groups: (OH)₂; the atom's bonds to the solid: 2; the earlier steps: 1 × H₂O)", "sort": "a molecule breaks one of a surface atom's bonds", "series": [{"series": "A molecule breaks one of a surface atom's bonds (the etchant: H₂O; the surface: amorphous Si₃N₄ with 4.3 NH₂ and 4.3 NH per nm²; the site: 2; the bond: to *N (a back bond); the atom's end groups: (OH)₂; the atom's bonds to the solid: 2; the earlier steps: 1 × H₂O)", "what_changes": "the proton's relay", "here": "H₂O"}, {"series": "A molecule breaks one of a surface atom's bonds (the etchant: H₂O; the proton's relay: H₂O; the atom's end groups: (OH)₂; the atom's bonds to the solid: 2; the earlier steps: 1 × H₂O; the kind of bond: one to the solid)", "what_changes": "the surface and its site, and where an atom has unlike bonds the one that breaks", "here": "amorphous Si₃N₄ with 4.3 NH₂ and 4.3 NH per nm²; site 2; (*N)₂Si(OH)₂; bond to *N (a back bond)"}, {"series": "A molecule breaks one of a surface atom's bonds (the etchant: H₂O; the proton's relay: H₂O; the surface: amorphous Si₃N₄ with 4.3 NH₂ and 4.3 NH per nm²; the site: 2; the atom's end groups at first: (OH); the kind of bond: one to the solid; the earlier steps' gas: H₂O)", "what_changes": "the number of earlier steps on that atom, and where an atom has unlike bonds the one that breaks", "here": "1, (*N)₂Si(OH)₂, bond to *N (a back bond)"}], "method": "The structures were to be converged with r²SCAN+rVV10 on a slab, in VASP 6.6.1, after any search for them with a learned potential.", "no_result": "The step wasn't searched, since the product of the earlier step (*N)₂(*NH)Si(OH) + H₂O(g) → (*N)₂Si(OH)₂···*NH₂ rearranged as it relaxed. ", "run_times": ["relaxations with the learned potential PET-MAD and D3(BJ) (104 atoms): 99 s on 8 vCPUs (AMD EPYC).", "r²SCAN+rVV10 relaxation in VASP, with the learned potential PET-MAD choosing the steps, 6 runs (104 to 107 atoms): 187 to 306 s each on 32 vCPUs (AMD EPYC).", "r²SCAN+rVV10 single point in VASP, after a rough start in RPBE, 6 runs (104 to 107 atoms): 173 to 243 s each on 32 vCPUs (AMD EPYC).", "search for the lowest product with the learned potential PET-MAD and D3(BJ), 3 runs (107 atoms): 233 to 901 s each on 16 vCPUs (AMD EPYC, Intel Xeon).", "r²SCAN+rVV10 relaxation of a molecule in VASP, with the learned potential PET-MAD choosing the steps (3 atoms): 79 s on 8 vCPUs (AMD EPYC).", "r²SCAN+rVV10 single point of a molecule in VASP, after a rough start in RPBE (3 atoms): 91 s on 8 vCPUs (AMD EPYC)."]}